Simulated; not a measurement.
{"formula": "Sr5P4", "space_group": "Cmce", "property": "band gap", "method": {"name": "HSE06, without phonons or spin–orbit coupling, but for the values that name the coupling", "program": "dft", "known_error": "In our tests on 150 semiconductors to which it gave 1 to 4 eV, HSE06 missed the measured gap by 0.3 eV on average, and was up to about 1 eV too narrow in ionic ones."}, "notes": ["HSE06's band edges were sought on its k-mesh, at points where the ground state's bands lie at or near their edges, and where its own levels pointed to a narrower gap. So a place that symmetry doesn't fix is usually taken from those bands, and is only rough.", "Coordinates of k are in the reciprocal axes of the conventional cell."], "structure": {"cell": {"a": 15.729, "b": 7.918, "c": 7.963}, "sites": [["Sr", "4a", 0, 0, 0], ["Sr", "16g", 0.147, 0.1686, 0.3365], ["P", "8d", 0.1963, 0, 0], ["P", "8f", 0, 0.103, 0.6025]], "relaxed_in": "r²SCAN+rVV10", "starting_structure": "a guess, made by putting other elements into another crystal's structure, and relaxing or resizing it with learned potentials"}, "values": {"band_gap_eV": 1.49, "gap_type": "indirect", "valence_top_at": "Γ", "conduction_bottom_at": "zone-boundary point k = (0, 0, 0.5)", "least_direct_gap_eV": 1.85, "least_direct_gap_at": "near k = (0, 0.23, 0.18)", "band_gap_with_spin_orbit_eV": 1.49}, "ground_state": {"method": "r²SCAN+rVV10", "program": "dft", "energy_above_hull_meV_per_atom": 0, "band_gap_eV": 1.03, "magnetic_order": "none"}, "notes_on_the_results": {"notes": ["Spin–orbit coupling doesn't change the gap in r²SCAN on this structure, and so is taken not to change HSE06's."]}, "run_times": {"this_property": ["HSE06 single point with band energies (18 atoms, 36 k-points, bands at 5 k-points): 30 s on 32 vCPUs (AMD EPYC).", "r²SCAN single point, 2 runs (18 atoms): 13 s (3×3×3 k-mesh) and 26 s (90 k-points) on 4 vCPUs (AMD EPYC).", "r²SCAN single point with band energies, 2 runs (18 atoms, 3×3×3 k-mesh): 10 s (bands at 37 k-points) and 12 s (bands at 52 k-points) on 16 vCPUs (AMD EPYC).", "r²SCAN single point with band energies (18 atoms, 3×3×3 k-mesh, bands at 11 k-points): 16 s on 4 vCPUs (AMD EPYC).", "r²SCAN+SOC single point with band energies (18 atoms, 3×3×3 k-mesh, with a search for the band edges over many further k-points): 20 s on 16 vCPUs (AMD EPYC).", "Together these used 31 vCPU-minutes.", "Of these, the runs added for a study of the band edges with spin–orbit coupling (methods run: r²SCAN, r²SCAN+SOC) used 15 vCPU-minutes.", "A calculation may also rest on runs that weren't added for it."]}}